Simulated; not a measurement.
{"material": "I4/mcm RbN₃(101) on I4₁/amd ZrSiO₄(110)", "family": "junctions of semiconductors and insulators", "design": {"substrate": "ZrSiO4", "film": "RbN3", "fit": 1}, "method": "One abrupt interface between two stoichiometric slabs in vacuum, at 0 K, with the film strained to the substrate. Indices are on the axes of each space group's standard setting. Each crystal was relaxed beforehand in r²SCAN+rVV10 in VASP. The learned potential PET-MAD ranked its faces and endings, and with D3 chose the arrangement, and but for magnetic metals and some other magnets set the film's thinning and inner displacements and each slab's far face, which DFT holds as they are. r²SCAN+rVV10 in our DFT code (PAW, 480 eV, dipole correction) relaxed up to 6 Å on each side of the interface, and the same atoms of each slab alone, for up to three pairs of endings. The values are those of the pair with the highest work of separation less the cost of its two cuts, which is the potential's less what the bare slabs gain in DFT. Band edges are those of the unstrained bulk crystals in HSE06, plus any spin–orbit shift from r²SCAN in VASP, lined up by the atoms' potentials in each slab's middle, and followed to the interface along any field there.", "check_against_measurements": {"summary": "The valence offsets were compared with published measurements on 103 pairs, whatever face was measured, and the conduction offsets on 40, many of them derived from measured gaps. They were 0.91 and 0.93 eV off (root mean square). Half of the valence offsets were within 0.38 eV, but 19 missed by over 1 eV, and the worst by 3.9 eV. Sorted afterwards, those with a face that is said to be made neutral by a partly filled plane, or with a warning of a field, did no better than predicting no change, and those with a gap of over 6 eV were about 1.2 eV off. The work and the dipole are unchecked. About a fifth of the library was added after this comparison: most of its magnets, ordered alloys and semimetals, every crystal of over 24 atoms, and those with Pr, Nd or a noble gas.", "properties": {"valence offset": {"bar": "missed, with a mean error in a change of 0.92 eV, against a bar of 0.35 and 1.76 for predicting no change", "least_change_taken_as_resolved": "0.95 eV"}, "conduction offset": {"bar": "missed, with a mean error in a change of 0.70 eV, against a bar of 0.35 and 1.42 for predicting no change", "least_change_taken_as_resolved": "0.95 eV"}}}, "warnings": ["Nothing tests how far the two crystals would react in time, or whether this interface could be grown. Other faces, endings or oxygen contents can give very different values."], "caution": "Some of these results are doubtful; see the notes after them.", "substrate": {"formula": "ZrSiO4", "space_group": "I4_1/amd", "lattice_lengths_A": [6.605, 6.605, 5.99], "face": "(110)", "cells_in_the_ending": 1, "outer_planes_before_relaxing": "O₂, ZrSi at 0.9 Å, O₂ at 1.7 Å, O₂ at 2.3 Å", "on_the_relaxed_bare_face": "each element's outermost atom lies at a depth of 0.0 Å for O, 0.8 Å for Si and 1.0 Å for Zr", "hse06_gap_eV": 6.49, "r2scan_rvv10_gap_without_spin_orbit_coupling_eV": 5.27, "spin_orbit_coupling_included": true, "bare_ionisation_energy_eV": 9.26, "bare_electron_affinity_eV": 2.78}, "film": {"formula": "RbN3", "space_group": "I4/mcm", "lattice_lengths_A": [6.255, 6.255, 7.357], "face": "(101)", "cells_in_the_ending": 2, "outer_planes_before_relaxing": "N, N at 0.6 Å, N at 1.3 Å, Rb₂ at 1.8 Å", "on_the_relaxed_bare_face": "each element's outermost atom lies at a depth of 0.0 Å for N and 1.5 Å for Rb", "note": "The lattice lengths are the unstrained crystal's, and the bare levels the strained film's.", "hse06_gap_eV": 5.56, "r2scan_rvv10_gap_without_spin_orbit_coupling_eV": 4.67, "spin_orbit_coupling_included": true, "bare_ionisation_energy_eV": 6.42, "bare_electron_affinity_eV": 0.86}, "fit": "2 cells of RbN₃(101) on 2 of ZrSiO₄(110), with [010] along [001], in 56.0 Å² and 160 atoms; the film is strained by −3.3% and −4.2% in the plane and +4.3% along its normal", "values": {"valence_offset_eV": 1.35, "conduction_offset_eV": 0.42, "work_of_separation_J_per_m2": 0.77, "shortest_distance_across_A": 2.34, "interface_dipole_eV": -1.49, "alignment": "staggered (type II), with the lower conduction edge in ZrSiO₄ and the higher valence edge in RbN₃"}, "standard_errors": {}, "definitions": {"valence_offset_eV": "The film's valence edge less the substrate's.", "conduction_offset_eV": "The film's conduction edge less the substrate's.", "work_of_separation_J_per_m2": "The energy to part the interface into two relaxed slabs, with the film still strained.", "shortest_distance_across_A": "The shortest distance between an atom of the substrate and one of the film.", "interface_dipole_eV": "How far joining raises the film's levels against the substrate's, from where a common vacuum level puts them."}, "search": ["the learned potential PET-MAD, with D3's dispersion, relaxed 32 placings of 2 pairs of endings, and has a work of separation of 0.84 J/m² for this one", "ZrSiO₄ ends, before relaxing and in one cell of its face, in O₂, ZrSi at 0.9 Å, O₂ at 1.7 Å, O₂ at 2.3 Å", "RbN₃(101) is made neutral by a partly filled outer plane, and ends, before relaxing and in 2 cells of its face, in N, N at 0.6 Å, N at 1.3 Å, Rb₂ at 1.8 Å"], "other_endings": ["in the same DFT with RbN₃ ending in Rb, N₂ at 0.6 Å, N₂ at 1.2 Å, N₂ at 1.8 Å, which ranks 0.06 J/m² behind: valence offset +1.83 eV, conduction offset +0.90 eV, dipole −2.30 eV and work of separation 0.73 J/m², with a bare ionisation energy of 5.14 eV for RbN₃ and N–Zr nearest across (its joined cell's furthest atom, of N, moved 0.84 Å; less sure, for a slab that may have changed form)"], "bonding": "shortest distance across 2.34 Å (N–Zr, the film's atom first); contacts within 1.17 times their covalent radii and 0.7 Å of both atoms' shortest: N–Zr 3.6 per nm² at 2.34–2.36 Å, Rb–O 7.1 per nm² at 2.78–2.97 Å", "structure": {"cell_A": [[3.233, 5.042, 0.0], [-7.864, 5.042, 0.0], [0.0, 0.0, 53.76]], "symbols": "O O Zr Si O O O O Zr Si O O O O Zr Si O O O O Zr Si O O O O Zr Si O O O O Zr Si O O O O Zr Si O O O O Zr Si O O O O Zr Si O O O O Zr Si O O O O Zr Si O O O O Zr Si O O O O Zr Si O O O O Zr Si O O O O Zr Si O O O O Zr Si O O N N N Rb Rb N N N N N N Rb Rb N N N N N N Rb Rb N N N N N N Rb Rb N N N N N N Rb Rb N N N N N N Rb Rb N N N N N N Rb Rb N N N N N N Rb Rb N N N", "substrate_atoms": 96, "positions_from_the_learned_potential_A": [[-3.67, 6.14, 6.87], [-0.95, 3.94, 6.86], [0.46, 5.04, 7.9], [-1.16, 2.52, 7.66], [-4.83, 7.28, 8.6], [0.18, 2.82, 8.62], [-6.54, 5.46, 9.3], [1.9, 4.63, 9.31], [1.62, 2.52, 10.13], [-2.32, 5.04, 10.16], [-0.14, 1.36, 11.02], [-4.49, 8.72, 11.01], [0.6, 3.68, 11.61], [-5.23, 6.41, 11.61], [-1.16, 2.52, 12.48], [0.46, 5.04, 12.48], [-0.85, 4.6, 13.34], [-3.79, 5.48, 13.34], [-4.94, 8.0, 13.95], [0.31, 2.08, 13.95], [-2.32, 5.04, 14.81], [1.62, 2.52, 14.81], [1.47, 3.89, 15.68], [-6.1, 6.2, 15.68], [-3.33, 6.2, 16.29], [-1.3, 3.89, 16.29], [-5.09, 5.04, 17.15], [-1.16, 2.52, 17.15], [-4.78, 7.12, 18.01], [0.15, 2.96, 18.01], [-6.56, 5.48, 18.62], [1.93, 4.6, 18.62], [1.62, 2.52, 19.48], [-2.32, 5.04, 19.48], [-0.14, 1.36, 20.36], [-4.5, 8.72, 20.34], [0.6, 3.68, 20.97], [-5.23, 6.4, 20.95], [-1.16, 2.52, 21.85], [0.46, 5.04, 21.82], [-0.85, 4.62, 22.69], [-3.76, 5.46, 22.65], [-4.89, 7.92, 23.31], [0.31, 2.19, 23.35], [3.21, 5.05, 24.1], [-6.18, 7.5, 24.26], [1.84, 3.8, 25.18], [-6.23, 6.04, 24.99], [-1.35, 1.09, 6.87], [-3.26, 8.98, 6.86], [-5.09, 5.04, 7.9], [-3.47, 7.56, 7.66], [-2.51, 2.24, 8.6], [-2.13, 7.86, 8.62], [-0.99, 5.46, 9.3], [-3.65, 4.63, 9.31], [-3.93, 2.52, 10.13], [3.23, 5.04, 10.16], [-2.45, 6.4, 11.02], [-2.18, 3.68, 11.01], [-4.95, 3.68, 11.61], [0.32, 6.41, 11.61], [-3.47, 7.56, 12.48], [-5.09, 5.04, 12.48], [-6.39, 4.6, 13.34], [1.76, 5.48, 13.34], [-2.63, 2.96, 13.95], [-2.0, 7.12, 13.95], [-4.63, 10.08, 14.81], [-0.7, 7.56, 14.81], [-4.08, 3.89, 15.68], [-0.55, 6.2, 15.68], [-1.01, 1.15, 16.29], [-3.62, 8.93, 16.29], [0.46, 5.04, 17.15], [-3.47, 7.56, 17.15], [-2.46, 2.08, 18.01], [-2.17, 8.0, 18.01], [-1.01, 5.48, 18.62], [-3.62, 4.6, 18.62], [-0.7, 7.56, 19.48], [-4.63, 10.08, 19.48], [-2.45, 6.41, 20.34], [-2.17, 3.68, 20.36], [-4.95, 3.68, 20.95], [0.32, 6.41, 20.97], [-3.47, 7.56, 21.81], [-5.09, 5.04, 21.81], [-6.42, 4.62, 22.65], [1.77, 5.47, 22.69], [-2.62, 2.86, 23.35], [-2.06, 7.21, 23.31], [-2.29, 5.03, 24.09], [-4.0, 2.59, 24.26], [-3.96, 4.04, 24.99], [-0.91, 6.27, 25.15], [-2.49, 7.48, 46.9], [-2.31, 6.57, 46.19], [-2.13, 5.64, 45.47], [0.49, 4.58, 45.19], [-4.79, 4.63, 45.27], [-5.42, 7.51, 44.49], [-2.8, 2.41, 44.53], [-4.5, 7.94, 43.9], [-2.0, 2.86, 43.8], [-3.58, 8.37, 43.3], [-1.18, 3.29, 43.06], [-7.08, 6.16, 42.47], [-1.57, 6.23, 42.6], [1.25, 5.24, 42.16], [-4.3, 5.28, 42.11], [-4.35, 4.38, 41.36], [1.21, 4.36, 41.39], [-4.4, 3.48, 40.6], [1.17, 3.48, 40.61], [-1.63, 2.52, 40.08], [-3.94, 7.56, 40.08], [-7.28, 5.34, 39.62], [-1.74, 5.34, 39.62], [-6.62, 5.9, 38.83], [-1.07, 5.9, 38.83], [-5.95, 6.46, 38.03], [-0.4, 6.46, 38.03], [1.81, 4.23, 37.59], [-3.74, 4.23, 37.59], [-0.79, 3.15, 37.15], [-3.11, 8.19, 37.15], [-3.35, 7.36, 36.34], [-1.03, 2.32, 36.34], [-3.59, 6.53, 35.54], [-1.27, 1.48, 35.54], [-0.64, 5.45, 35.11], [-6.19, 5.45, 35.11], [1.56, 3.23, 34.65], [-3.98, 3.23, 34.65], [2.23, 3.79, 33.86], [-3.32, 3.79, 33.86], [-4.96, 9.38, 33.06], [-2.65, 4.34, 33.06], [-0.44, 2.12, 32.62], [-2.76, 7.16, 32.62], [0.0, 6.23, 32.11], [-5.55, 6.23, 32.11], [-5.58, 5.32, 31.36], [-0.03, 5.32, 31.37], [-5.61, 4.41, 30.63], [-0.07, 4.41, 30.63], [-2.81, 3.52, 30.13], [-5.13, 8.56, 30.16], [-0.89, 1.34, 29.59], [-3.19, 6.37, 29.54], [0.04, 1.75, 28.98], [-2.31, 6.86, 28.92], [0.95, 2.15, 28.37], [-1.45, 7.35, 28.29], [0.44, 5.07, 27.39], [-5.03, 5.13, 27.3], [-1.37, 3.67, 25.79], [-1.18, 2.52, 25.75], [-0.99, 1.37, 25.73]], "relaxed_positions_A": [[-3.67, 6.14, 6.87], [-0.95, 3.94, 6.86], [0.46, 5.04, 7.9], [-1.16, 2.52, 7.66], [-4.83, 7.28, 8.6], [0.18, 2.82, 8.62], [-6.54, 5.46, 9.3], [1.9, 4.63, 9.31], [1.62, 2.52, 10.13], [-2.32, 5.04, 10.16], [-0.14, 1.36, 11.02], [-4.49, 8.72, 11.01], [0.6, 3.68, 11.61], [-5.23, 6.41, 11.61], [-1.16, 2.52, 12.48], [0.46, 5.04, 12.48], [-0.85, 4.6, 13.34], [-3.79, 5.48, 13.34], [-4.94, 8.0, 13.95], [0.31, 2.08, 13.95], [-2.32, 5.04, 14.81], [1.62, 2.52, 14.81], [1.47, 3.89, 15.68], [-6.1, 6.2, 15.68], [-3.33, 6.2, 16.29], [-1.3, 3.89, 16.29], [-5.09, 5.04, 17.15], [-1.16, 2.52, 17.15], [-4.78, 7.12, 18.01], [0.15, 2.96, 18.01], [-6.56, 5.48, 18.62], [1.93, 4.6, 18.62], [1.62, 2.52, 19.48], [-2.32, 5.04, 19.48], [-0.15, 1.36, 20.36], [-4.49, 8.72, 20.34], [0.6, 3.68, 20.96], [-5.23, 6.4, 20.94], [-1.16, 2.52, 21.85], [0.46, 5.04, 21.82], [-0.85, 4.61, 22.69], [-3.76, 5.47, 22.65], [-4.9, 7.91, 23.3], [0.31, 2.19, 23.35], [3.21, 5.04, 24.1], [-6.18, 7.49, 24.26], [1.87, 3.79, 25.2], [-6.23, 6.04, 25.0], [-1.35, 1.09, 6.87], [-3.26, 8.98, 6.86], [-5.09, 5.04, 7.9], [-3.47, 7.56, 7.66], [-2.51, 2.24, 8.6], [-2.13, 7.86, 8.62], [-0.99, 5.46, 9.3], [-3.65, 4.63, 9.31], [-3.93, 2.52, 10.13], [3.23, 5.04, 10.16], [-2.45, 6.4, 11.02], [-2.18, 3.68, 11.01], [-4.95, 3.68, 11.61], [0.32, 6.41, 11.61], [-3.47, 7.56, 12.48], [-5.09, 5.04, 12.48], [-6.39, 4.6, 13.34], [1.76, 5.48, 13.34], [-2.63, 2.96, 13.95], [-2.0, 7.12, 13.95], [-4.63, 10.08, 14.81], [-0.7, 7.56, 14.81], [-4.08, 3.89, 15.68], [-0.55, 6.2, 15.68], [-1.01, 1.15, 16.29], [-3.62, 8.93, 16.29], [0.46, 5.04, 17.15], [-3.47, 7.56, 17.15], [-2.46, 2.08, 18.01], [-2.17, 8.0, 18.01], [-1.01, 5.48, 18.62], [-3.62, 4.6, 18.62], [-0.7, 7.56, 19.48], [-4.63, 10.08, 19.48], [-2.45, 6.41, 20.34], [-2.17, 3.68, 20.36], [-4.94, 3.68, 20.95], [0.32, 6.41, 20.96], [-3.47, 7.56, 21.8], [-5.09, 5.04, 21.81], [-6.42, 4.62, 22.64], [1.77, 5.47, 22.69], [-2.63, 2.86, 23.34], [-2.06, 7.22, 23.32], [-2.29, 5.03, 24.1], [-4.0, 2.59, 24.26], [-3.94, 4.03, 25.01], [-0.91, 6.27, 25.16], [-2.51, 7.51, 46.89], [-2.32, 6.6, 46.18], [-2.15, 5.68, 45.46], [0.47, 4.62, 45.17], [-4.8, 4.67, 45.25], [-5.44, 7.55, 44.47], [-2.82, 2.44, 44.51], [-4.52, 7.97, 43.88], [-2.02, 2.89, 43.78], [-3.6, 8.4, 43.29], [-1.2, 3.33, 43.05], [-7.1, 6.2, 42.45], [-1.59, 6.26, 42.59], [1.23, 5.28, 42.15], [-4.32, 5.31, 42.1], [-4.37, 4.41, 41.34], [1.19, 4.4, 41.37], [-4.41, 3.51, 40.59], [1.15, 3.52, 40.59], [-1.64, 2.55, 40.06], [-3.96, 7.6, 40.06], [-7.3, 5.38, 39.6], [-1.75, 5.38, 39.6], [-6.63, 5.94, 38.81], [-1.09, 5.94, 38.81], [-5.96, 6.49, 38.01], [-0.42, 6.49, 38.01], [1.79, 4.27, 37.57], [-3.76, 4.27, 37.57], [-0.81, 3.18, 37.13], [-3.13, 8.22, 37.13], [-3.37, 7.39, 36.33], [-1.05, 2.35, 36.33], [-3.61, 6.56, 35.52], [-1.29, 1.52, 35.52], [-0.66, 5.48, 35.09], [-6.21, 5.48, 35.09], [1.54, 3.26, 34.64], [-4.0, 3.26, 34.64], [2.21, 3.82, 33.84], [-3.34, 3.82, 33.84], [-4.98, 9.42, 33.04], [-2.66, 4.38, 33.04], [-0.46, 2.15, 32.6], [-2.78, 7.19, 32.6], [-0.01, 6.23, 32.13], [-5.56, 6.23, 32.12], [-5.61, 5.34, 31.35], [-0.06, 5.33, 31.37], [-5.66, 4.44, 30.6], [-0.11, 4.44, 30.61], [-2.86, 3.5, 30.17], [-5.17, 8.55, 30.18], [-0.88, 1.34, 29.56], [-3.18, 6.36, 29.54], [0.03, 1.76, 28.94], [-2.32, 6.86, 28.91], [0.94, 2.18, 28.33], [-1.46, 7.35, 28.27], [0.42, 5.09, 27.44], [-5.04, 5.14, 27.35], [-1.29, 3.67, 25.75], [-1.16, 2.51, 25.72], [-1.04, 1.35, 25.71]], "largest_force_eV_per_A": 0.058}, "notes_on_the_results": {"warnings": ["RbN₃'s bare levels, and so the dipole, are those of its partly filled plane, and may be far from a real surface's. So may the line-up, where the crystals hardly bond.", "The joined cell has rearranged, moving an atom of N in RbN₃ by 1.8 Å, and another search could end elsewhere.", "In the joined cell, through much of the slab of RbN₃, some distances between neighbours have changed by about 0.3 Å beyond any strain, so it may no longer have the structure that is named."]}, "run_times": ["structure search with the learned potential PET-MAD and D3 (160 atoms): 909 s on 16 vCPUs (AMD EPYC).", "r²SCAN+rVV10 potentials and edges of a bulk crystal in our DFT code, 2 runs (8 to 12 atoms): 5 to 7 s each on 16 vCPUs (AMD EPYC).", "HSE06 band edges of a bulk crystal in our DFT code, 2 runs (8 to 12 atoms): 7 to 9 s each on 16 vCPUs (AMD EPYC).", "r²SCAN+rVV10 relaxation of a slab in our DFT code, 5 runs (64 to 160 atoms): 57 to 424 s each on 16 vCPUs (Intel Xeon).", "r²SCAN+rVV10 single point of a slab in our DFT code, 5 runs (64 to 160 atoms): 39 to 169 s each on 16 vCPUs (Intel Xeon)."]}